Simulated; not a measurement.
{"formula": "InHf2(PO4)3", "space_group": "R-3c", "property": "effective masses", "method": {"name": "r²SCAN without spin–orbit coupling or phonons, as the bare bands' conductivity masses, averaged over each edge's carriers at 300 K", "program": "The DFT code and BoltzTraP2 26.3.1", "known_error": "We have no test on bands as narrow as its holes', whose masses depend strongly on the functional, and whose real carriers often hop as small polarons, while in our tests the electrons' masses of 12 semiconductors were 8% off HSE06's."}, "notes": ["A carrier's mass is the harmonic mean over directions.", "The distance to the next band is the least at one k-point, among the states within 0.1 eV of the edge.", "Spin–orbit coupling on its heavy atoms can change the masses markedly.", "Coordinates of k are in the reciprocal axes of the conventional cell.", "The remaining notes are on the crystal's structure and ground state.", "The gap in r²SCAN is typically 20 to 30% too narrow, by our tests."], "structure": {"cell": {"a": 8.69, "c": 24.248}, "sites": [["In", "6b", 0, 0, 0], ["Hf", "12c", 0, 0, 0.1508], ["P", "18e", 0.2855, 0, 0.25], ["O", "36f", 0.0262, 0.2, 0.9014], ["O", "36f", 0.0508, 0.2125, 0.2001]], "relaxed_in": "r²SCAN", "starting_structure": "a guess, made by putting other elements into another crystal's structure, and relaxing or resizing it with learned potentials"}, "values": {"electron_mass_mₑ": 3.0, "electron_masses_by_direction_mₑ": {"in the ab plane": 2.6, "along c": 4.2}, "electron_density_of_states_mass_mₑ": 8.5, "effective_density_of_conduction_states_at_300_K_per_cm3": 6.2e+20, "conduction_bottom_at": "zone-boundary point k = (0, 0.5, 1)", "distance_to_the_next_conduction_band_eV": 0.0, "hole_mass_mₑ": 11, "hole_masses_by_direction_mₑ": {"in the ab plane": 18, "along c": 6.3}, "hole_density_of_states_mass_mₑ": 13, "effective_density_of_valence_states_at_300_K_per_cm3": 1.2e+21, "valence_top_at": "zone-boundary point k = (0, 0.5, 1)", "distance_to_the_next_valence_band_eV": 0.0}, "ground_state": {"method": "r²SCAN", "program": "dft", "energy_above_hull_meV_per_atom": 0, "magnetic_order": "none"}, "run_times": {"this_property": ["r²SCAN single point with band energies, 6 runs (36 atoms, 25 k-points): from 11 s (bands at 17 k-points) to 1.8 min (bands at 320 k-points) on 16 vCPUs (AMD EPYC), summing to 5.8 min.", "BoltzTraP2, band interpolation and Boltzmann transport (36 atoms, 10 bands, 404 irreducible k-points): 12 s on 4 vCPUs (AMD EPYC).", "Together these used 93 vCPU-minutes."]}}